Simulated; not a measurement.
{"material": "P4/nmm LaOBr(001) on I4/mmm Ca₂ZnN₂(001)", "family": "junctions of semiconductors and insulators", "design": {"substrate": "Ca2ZnN2", "film": "LaOBr", "fit": 1}, "method": "One abrupt interface between two stoichiometric slabs in vacuum, at 0 K, with the film strained to the substrate. Indices are on the axes of each space group's standard setting. Each crystal was relaxed beforehand in r²SCAN+rVV10 in VASP. The learned potential PET-MAD ranked its faces and endings, and with D3 chose the arrangement, and but for magnetic metals and some other magnets set the film's thinning and inner displacements and each slab's far face, which DFT holds as they are. r²SCAN+rVV10 in our DFT code (PAW, 480 eV, dipole correction) relaxed up to 6 Å on each side of the interface, and the same atoms of each slab alone, for up to three pairs of endings. The values are those of the pair with the highest work of separation less the cost of its two cuts, which is the potential's less what the bare slabs gain in DFT. Band edges are those of the unstrained bulk crystals in HSE06, plus any spin–orbit shift from r²SCAN in VASP, lined up by the atoms' potentials in each slab's middle, and followed to the interface along any field there.", "check_against_measurements": {"summary": "The valence offsets were compared with published measurements on 103 pairs, whatever face was measured, and the conduction offsets on 40, many of them derived from measured gaps. They were 0.91 and 0.93 eV off (root mean square). Half of the valence offsets were within 0.38 eV, but 19 missed by over 1 eV, and the worst by 3.9 eV. Sorted afterwards, those with a face that is said to be made neutral by a partly filled plane, or with a warning of a field, did no better than predicting no change, and those with a gap of over 6 eV were about 1.2 eV off. The work and the dipole are unchecked. About a fifth of the library was added after this comparison: most of its magnets, ordered alloys and semimetals, every crystal of over 24 atoms, and those with Pr, Nd or a noble gas.", "properties": {"valence offset": {"bar": "missed, with a mean error in a change of 0.92 eV, against a bar of 0.35 and 1.76 for predicting no change", "least_change_taken_as_resolved": "0.95 eV"}, "conduction offset": {"bar": "missed, with a mean error in a change of 0.70 eV, against a bar of 0.35 and 1.42 for predicting no change", "least_change_taken_as_resolved": "0.95 eV"}}}, "known_limit": "Our DFT code often warns that a k-mesh, which is shifted off Γ, lacks the crystal's symmetry. For 107 bulk crystals with that warning, the HSE06 gaps were within 0.1 eV of VASP's. Its effect on the slabs is untested.", "warnings": ["Nothing tests how far the two crystals would react in time, or whether this interface could be grown. Other faces, endings or oxygen contents can give very different values."], "substrate": {"formula": "Ca2ZnN2", "space_group": "I4/mmm", "lattice_lengths_A": [3.563, 3.563, 12.53], "face": "(001)", "cells_in_the_ending": 1, "outer_planes_before_relaxing": "CaN, Zn at 2.0 Å", "on_the_relaxed_bare_face": "each element's outermost atom lies at a depth of 0.0 Å for Ca, 0.2 Å for N and 2.0 Å for Zn", "hse06_gap_eV": 1.6, "r2scan_rvv10_gap_without_spin_orbit_coupling_eV": 0.94, "spin_orbit_coupling_included": true, "bare_ionisation_energy_eV": 2.53, "bare_electron_affinity_eV": 0.93}, "film": {"formula": "LaOBr", "space_group": "P4/nmm", "lattice_lengths_A": [4.143, 4.143, 7.401], "face": "(001)", "cells_in_the_ending": 1, "outer_planes_before_relaxing": "Br, La at 1.5 Å, O₂ at 2.7 Å", "on_the_relaxed_bare_face": "each element's outermost atom lies at a depth of 0.0 Å for Br, 1.7 Å for La and 2.9 Å for O", "note": "The lattice lengths are the unstrained crystal's, and the bare levels the strained film's.", "hse06_gap_eV": 5.02, "r2scan_rvv10_gap_without_spin_orbit_coupling_eV": 4.18, "spin_orbit_coupling_included": true, "bare_ionisation_energy_eV": 7.55, "bare_electron_affinity_eV": 2.52}, "fit": "4 cells of LaOBr(001) on 5 of Ca₂ZnN₂(001), with [010] along [2-10], in 63.5 Å² and 172 atoms; the film is strained by −3.9% and −3.9% in the plane and +6.5% along its normal", "values": {"valence_offset_eV": -4.04, "conduction_offset_eV": -0.61, "work_of_separation_J_per_m2": 0.31, "shortest_distance_across_A": 3.29, "interface_dipole_eV": 0.98, "alignment": "staggered (type II), with the lower conduction edge in LaOBr and the higher valence edge in Ca₂ZnN₂"}, "standard_errors": {}, "definitions": {"valence_offset_eV": "The film's valence edge less the substrate's.", "conduction_offset_eV": "The film's conduction edge less the substrate's.", "work_of_separation_J_per_m2": "The energy to part the interface into two relaxed slabs, with the film still strained.", "shortest_distance_across_A": "The shortest distance between an atom of the substrate and one of the film.", "interface_dipole_eV": "How far joining raises the film's levels against the substrate's, from where a common vacuum level puts them."}, "search": ["the learned potential PET-MAD, with D3's dispersion, relaxed 32 placings, and has a work of separation of 0.53 J/m² for this one", "Ca₂ZnN₂ ends, before relaxing and in one cell of its face, in CaN, Zn at 2.0 Å", "LaOBr ends, before relaxing and in one cell of its face, in Br, La at 1.5 Å, O₂ at 2.7 Å"], "other_endings": [], "bonding": "shortest distance across 3.29 Å (Br–Ca, the film's atom first); contacts within 1.17 times their covalent radii and 0.7 Å of both atoms' shortest: Br–Ca 6.3 per nm² at 3.29–3.30 Å", "structure": {"cell_A": [[3.563, 7.127, 0.0], [-7.127, 3.563, 0.0], [0.0, 0.0, 61.44]], "symbols": "Ca N Zn N Ca Ca N Zn N Ca Ca N Zn N Ca Ca N Zn N Ca Ca N Zn N Ca Ca N Zn N Ca Ca N Zn N Ca Ca N Zn N Ca Ca N Zn N Ca Ca N Zn N Ca Ca N Zn N Ca Ca N Zn N Ca Ca N Zn N Ca Ca N Zn N Ca Ca N Zn N Ca Ca N Zn N Ca Ca N Zn N Ca Ca N Zn N Ca Ca N Zn N Ca Ca N Zn N Ca Br La O O La Br Br La O O La Br Br La O O La Br Br La O O La Br Br La O O La Br Br La O O La Br Br La O O La Br Br La O O La Br Br La O O La Br Br La O O La Br Br La O O La Br Br La O O La Br", "substrate_atoms": 100, "positions_from_the_learned_potential_A": [[-3.56, 3.56, 6.95], [-1.78, 5.35, 7.19], [-1.78, 5.35, 9.02], [-1.78, 5.34, 10.84], [-3.56, 3.56, 11.04], [-1.78, 5.34, 13.21], [-0.0, 7.13, 13.42], [-3.56, 3.56, 15.25], [-3.56, 3.56, 17.07], [-1.78, 5.34, 17.29], [-3.56, 3.56, 19.47], [-1.78, 5.34, 19.69], [-1.78, 5.34, 21.51], [-1.78, 5.34, 23.34], [-3.56, 3.56, 23.55], [-1.78, 5.35, 25.73], [-0.0, 7.13, 25.9], [-3.56, 3.56, 27.73], [-3.57, 3.54, 29.53], [-1.78, 5.33, 29.88], [-3.56, 7.13, 6.95], [-1.78, 8.91, 7.19], [-1.78, 8.91, 9.02], [-1.78, 8.91, 10.84], [-3.56, 7.13, 11.04], [-1.78, 8.91, 13.21], [-3.56, 3.56, 13.42], [-3.56, 7.13, 15.25], [-3.56, 7.13, 17.07], [-1.78, 8.91, 17.29], [-3.56, 7.13, 19.47], [-1.78, 8.91, 19.69], [-1.78, 8.91, 21.51], [-1.78, 8.91, 23.34], [-3.56, 7.13, 23.55], [-1.78, 8.91, 25.73], [-3.56, 3.57, 25.9], [-3.56, 7.12, 27.76], [-3.55, 7.12, 29.57], [-1.76, 8.89, 29.88], [-7.13, 3.56, 6.95], [-5.35, 5.35, 7.19], [-5.34, 5.35, 9.02], [-5.34, 5.34, 10.84], [-3.56, 10.69, 11.04], [-5.34, 5.34, 13.21], [-3.56, 7.13, 13.42], [-7.13, 3.56, 15.25], [-7.13, 3.56, 17.07], [-5.34, 5.34, 17.29], [-7.13, 3.56, 19.47], [-5.34, 5.34, 19.69], [-5.34, 5.34, 21.51], [-5.34, 5.34, 23.34], [-7.13, 3.56, 23.55], [-5.34, 5.35, 25.73], [-3.56, 7.13, 25.93], [-7.11, 3.57, 27.73], [-7.1, 3.57, 29.53], [-5.34, 5.34, 29.88], [0.0, 3.56, 6.95], [1.78, 5.35, 7.19], [1.78, 5.35, 9.02], [1.78, 5.34, 10.84], [0.0, 3.56, 11.04], [1.78, 5.34, 13.21], [3.56, 7.13, 13.42], [0.0, 3.56, 15.25], [0.0, 3.56, 17.07], [1.78, 5.34, 17.29], [0.0, 3.56, 19.47], [1.78, 5.34, 19.69], [1.78, 5.34, 21.51], [1.78, 5.34, 23.34], [0.0, 3.56, 23.55], [1.78, 5.35, 25.73], [3.56, 7.13, 25.9], [0.0, 3.57, 27.73], [-0.01, 3.57, 29.54], [1.8, 5.34, 29.88], [0.0, 7.13, 6.95], [-1.78, 1.78, 7.19], [-1.78, 1.78, 9.02], [-1.78, 1.78, 10.84], [0.0, 7.13, 11.04], [-1.78, 1.78, 13.21], [-0.0, 3.56, 13.42], [0.0, 7.13, 15.25], [0.0, 7.13, 17.07], [-1.78, 1.78, 17.29], [0.0, 7.13, 19.47], [-1.78, 1.78, 19.69], [-1.78, 1.78, 21.51], [-1.78, 1.78, 23.34], [0.0, 7.13, 23.55], [-1.78, 1.78, 25.72], [0.0, 3.56, 25.9], [0.01, 7.12, 27.73], [0.03, 7.11, 29.53], [-1.77, 1.77, 29.83], [-1.78, 1.76, 54.49], [-2.67, 4.43, 52.84], [-3.56, 2.65, 51.57], [-0.89, 3.54, 51.57], [-1.78, 1.76, 50.31], [-2.67, 4.42, 48.73], [-1.78, 1.75, 46.52], [-2.67, 4.43, 44.95], [-3.56, 2.64, 43.69], [-0.89, 3.53, 43.69], [-1.78, 1.75, 42.43], [-2.67, 4.42, 40.85], [-1.78, 1.75, 38.64], [-2.67, 4.43, 37.12], [-3.56, 2.65, 35.82], [-0.89, 3.53, 35.82], [-1.78, 1.76, 34.61], [-2.63, 4.45, 32.86], [0.0, 5.32, 54.49], [-0.89, 7.99, 52.84], [-1.78, 6.21, 51.57], [0.9, 7.1, 51.57], [0.0, 5.32, 50.31], [-0.89, 7.99, 48.73], [0.0, 5.32, 46.52], [-0.89, 7.99, 44.95], [-1.78, 6.21, 43.69], [0.89, 7.1, 43.69], [0.0, 5.32, 42.43], [-0.89, 7.99, 40.85], [0.0, 5.32, 38.64], [-0.89, 7.99, 37.12], [-1.78, 6.21, 35.82], [0.89, 7.1, 35.82], [-0.0, 5.32, 34.6], [-0.91, 8.03, 32.86], [-5.34, 3.54, 54.49], [0.89, 2.65, 52.84], [0.01, 0.86, 51.57], [-4.45, 5.32, 51.57], [-5.34, 3.54, 50.31], [0.89, 2.64, 48.73], [-5.34, 3.53, 46.52], [0.89, 2.64, 44.95], [0.0, 0.86, 43.69], [-4.45, 5.32, 43.69], [-5.34, 3.53, 42.43], [0.89, 2.64, 40.85], [-5.34, 3.53, 38.64], [0.89, 2.65, 37.12], [-0.0, 0.86, 35.82], [-4.45, 5.32, 35.82], [-5.35, 3.54, 34.6], [0.91, 2.6, 32.86], [-3.56, 7.1, 54.49], [2.67, 6.21, 52.84], [1.79, 4.43, 51.57], [-2.67, 8.88, 51.57], [-3.56, 7.1, 50.31], [2.67, 6.21, 48.73], [-3.56, 7.1, 46.52], [2.67, 6.21, 44.95], [1.78, 4.42, 43.69], [-2.67, 8.88, 43.69], [-3.56, 7.1, 42.43], [2.67, 6.21, 40.85], [-3.56, 7.1, 38.64], [2.67, 6.21, 37.12], [1.78, 4.42, 35.82], [-2.67, 8.88, 35.82], [-3.56, 7.1, 34.6], [2.63, 6.18, 32.86]], "relaxed_positions_A": [[-3.56, 3.56, 6.95], [-1.78, 5.35, 7.19], [-1.78, 5.35, 9.02], [-1.78, 5.34, 10.84], [-3.56, 3.56, 11.04], [-1.78, 5.34, 13.21], [0.0, 7.13, 13.42], [-3.56, 3.56, 15.25], [-3.56, 3.56, 17.07], [-1.78, 5.34, 17.29], [-3.56, 3.56, 19.47], [-1.78, 5.34, 19.69], [-1.78, 5.34, 21.51], [-1.78, 5.34, 23.34], [-3.56, 3.56, 23.55], [-1.78, 5.34, 25.73], [0.0, 7.12, 25.93], [-3.58, 3.56, 27.75], [-3.56, 3.55, 29.57], [-1.79, 5.33, 29.83], [-3.56, 7.13, 6.95], [-1.78, 8.91, 7.19], [-1.78, 8.91, 9.02], [-1.78, 8.91, 10.84], [-3.56, 7.13, 11.04], [-1.78, 8.91, 13.21], [-3.56, 3.56, 13.42], [-3.56, 7.13, 15.25], [-3.56, 7.13, 17.07], [-1.78, 8.91, 17.29], [-3.56, 7.13, 19.47], [-1.78, 8.91, 19.69], [-1.78, 8.91, 21.51], [-1.78, 8.91, 23.34], [-3.56, 7.13, 23.55], [-1.78, 8.91, 25.73], [-3.56, 3.56, 25.93], [-3.56, 7.12, 27.78], [-3.56, 7.12, 29.61], [-1.76, 8.89, 29.83], [-7.13, 3.56, 6.95], [-5.35, 5.35, 7.19], [-5.34, 5.35, 9.02], [-5.34, 5.34, 10.84], [-3.56, 10.69, 11.04], [-5.34, 5.34, 13.21], [-3.56, 7.13, 13.42], [-7.13, 3.56, 15.25], [-7.13, 3.56, 17.07], [-5.34, 5.34, 17.29], [-7.13, 3.56, 19.47], [-5.34, 5.34, 19.69], [-5.34, 5.34, 21.51], [-5.34, 5.34, 23.34], [-7.13, 3.56, 23.55], [-5.35, 5.35, 25.73], [-3.56, 7.13, 25.95], [-7.11, 3.56, 27.75], [-7.11, 3.57, 29.57], [-5.35, 5.35, 29.83], [0.0, 3.56, 6.95], [1.78, 5.35, 7.19], [1.78, 5.35, 9.02], [1.78, 5.34, 10.84], [0.0, 3.56, 11.04], [1.78, 5.34, 13.21], [3.56, 7.13, 13.42], [0.0, 3.56, 15.25], [0.0, 3.56, 17.07], [1.78, 5.34, 17.29], [0.0, 3.56, 19.47], [1.78, 5.34, 19.69], [1.78, 5.34, 21.51], [1.78, 5.34, 23.34], [0.0, 3.56, 23.55], [1.78, 5.35, 25.73], [3.56, 7.13, 25.93], [-0.0, 3.58, 27.75], [-0.0, 3.57, 29.57], [1.8, 5.36, 29.83], [0.0, 7.13, 6.95], [-1.78, 1.78, 7.19], [-1.78, 1.78, 9.02], [-1.78, 1.78, 10.84], [0.0, 7.13, 11.04], [-1.78, 1.78, 13.21], [0.0, 3.56, 13.42], [0.0, 7.13, 15.25], [0.0, 7.13, 17.07], [-1.78, 1.78, 17.29], [0.0, 7.13, 19.47], [-1.78, 1.78, 19.69], [-1.78, 1.78, 21.51], [-1.78, 1.78, 23.34], [0.0, 7.13, 23.55], [-1.78, 1.78, 25.73], [0.0, 3.56, 25.93], [0.01, 7.11, 27.75], [0.02, 7.12, 29.57], [-1.78, 1.78, 29.78], [-1.78, 1.76, 54.53], [-2.67, 4.43, 52.87], [-3.56, 2.65, 51.61], [-0.89, 3.54, 51.61], [-1.78, 1.76, 50.34], [-2.67, 4.43, 48.77], [-1.78, 1.75, 46.55], [-2.67, 4.43, 44.98], [-3.56, 2.65, 43.72], [-0.89, 3.54, 43.72], [-1.78, 1.75, 42.46], [-2.67, 4.43, 40.89], [-1.78, 1.75, 38.67], [-2.67, 4.43, 37.1], [-3.56, 2.65, 35.83], [-0.89, 3.53, 35.83], [-1.78, 1.75, 34.58], [-2.62, 4.44, 32.9], [0.0, 5.32, 54.53], [-0.89, 7.99, 52.87], [-1.78, 6.21, 51.61], [0.89, 7.1, 51.61], [0.0, 5.32, 50.34], [-0.89, 7.99, 48.77], [0.0, 5.32, 46.55], [-0.89, 7.99, 44.98], [-1.78, 6.21, 43.72], [0.89, 7.1, 43.72], [-0.0, 5.32, 42.46], [-0.89, 7.99, 40.89], [0.0, 5.32, 38.67], [-0.89, 7.99, 37.1], [-1.78, 6.21, 35.82], [0.89, 7.1, 35.83], [0.0, 5.32, 34.58], [-0.91, 8.04, 32.9], [-5.34, 3.54, 54.53], [0.89, 2.65, 52.87], [0.01, 0.87, 51.61], [-4.45, 5.32, 51.61], [-5.34, 3.54, 50.34], [0.89, 2.64, 48.77], [-5.34, 3.54, 46.55], [0.89, 2.65, 44.98], [0.0, 0.86, 43.72], [-4.46, 5.32, 43.72], [-5.35, 3.54, 42.46], [0.89, 2.64, 40.89], [-5.34, 3.54, 38.67], [0.9, 2.64, 37.1], [-0.0, 0.86, 35.83], [-4.45, 5.32, 35.82], [-5.34, 3.54, 34.58], [0.91, 2.6, 32.9], [-3.56, 7.1, 54.53], [2.67, 6.21, 52.87], [1.79, 4.43, 51.61], [-2.67, 8.88, 51.61], [-3.56, 7.1, 50.34], [2.67, 6.21, 48.77], [-3.56, 7.1, 46.55], [2.67, 6.21, 44.98], [1.78, 4.43, 43.72], [-2.67, 8.88, 43.72], [-3.56, 7.1, 42.46], [2.67, 6.21, 40.89], [-3.56, 7.1, 38.67], [2.67, 6.21, 37.1], [1.78, 4.42, 35.82], [-2.68, 8.88, 35.82], [-3.56, 7.1, 34.56], [2.62, 6.19, 32.9]], "largest_force_eV_per_A": 0.017}, "notes_on_the_results": {"warnings": ["In the slab of LaOBr, the elements' potentials have shifted from the bulk's by amounts that differ by 0.32 eV, and their mean places its edges."]}, "run_times": ["structure search with the learned potential PET-MAD and D3 (172 atoms): 214 s on 16 vCPUs (AMD EPYC).", "r²SCAN+rVV10 potentials and edges of a bulk crystal in our DFT code, 2 runs (5 to 6 atoms): 7 to 14 s each on 16 vCPUs (Intel Xeon).", "HSE06 band edges of a bulk crystal in our DFT code, 2 runs (5 to 6 atoms): 6 s each on 16 vCPUs (AMD EPYC).", "r²SCAN+rVV10 relaxation of a slab in our DFT code, 3 runs (72 to 172 atoms): 105 to 692 s each on 16 vCPUs (Intel Xeon).", "r²SCAN+rVV10 single point of a slab in our DFT code (172 atoms): 779 s on 60 vCPUs (Intel Xeon).", "r²SCAN+rVV10 single point of a slab in our DFT code, 2 runs (72 to 100 atoms): 125 to 217 s each on 16 vCPUs (Intel Xeon)."]}